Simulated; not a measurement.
{"formula": "SnSbBS4", "space_group": "P2_1", "property": "band gap", "method": {"name": "HSE06, without phonons or spin–orbit coupling, but for the values that name the coupling", "program": "dft", "known_error": "In our tests on 150 semiconductors to which it gave 1 to 4 eV, HSE06 missed the measured gap by 0.3 eV on average, and was up to about 1 eV too narrow in ionic ones."}, "notes": ["HSE06's band edges were sought on its k-mesh, at points where the ground state's bands lie at or near their edges, and where its own levels pointed to a narrower gap. So a place that symmetry doesn't fix is usually taken from those bands, and is only rough.", "The change that spin–orbit coupling makes to the gap is from HSE06 made self-consistent with it.", "Coordinates of k are in the reciprocal axes of the conventional cell."], "structure": {"cell": {"a": 5.976, "b": 6.22, "c": 9.264, "beta": 108.03}, "sites": [["Sn", "2a", 0.2311, 0, 0.4376], ["Sb", "2a", 0.1975, 0.9277, 0.8389], ["B", "2a", 0.3386, 0.4254, 0.8007], ["S", "2a", 0.0586, 0.4209, 0.8367], ["S", "2a", 0.0884, 0.411, 0.4205], ["S", "2a", 0.4872, 0.1786, 0.7814], ["S", "2a", 0.4945, 0.6712, 0.7931]], "relaxed_in": "r²SCAN+rVV10", "starting_structure": "a guess, made by putting other elements into another crystal's structure, and relaxing or resizing it with learned potentials"}, "values": {"band_gap_eV": 2.2, "gap_type": "indirect", "valence_top_at": "near k = (0.49, 0, −0.24)", "conduction_bottom_at": "near k = (0.13, 0, −0.19)", "least_direct_gap_eV": 2.39, "least_direct_gap_at": "near k = (0.42, 0, −0.33)", "band_gap_with_spin_orbit_eV": 2.18, "least_direct_gap_with_spin_orbit_eV": 2.37}, "ground_state": {"method": "r²SCAN+rVV10", "program": "dft", "energy_above_hull_meV_per_atom": 0, "band_gap_eV": 1.8, "band_gap_with_spin_orbit_eV": 1.77, "magnetic_order": "none"}, "run_times": {"this_property": ["HSE06 single point with band energies, 2 runs (14 atoms): 18 s (12 k-points, bands at 3 k-points) and 47 s (30 k-points, bands at 11 k-points) on 16 vCPUs (AMD EPYC).", "HSE06+SOC single point with band energies (14 atoms, 12 k-points, bands at 3 k-points): 1.7 min on 16 vCPUs (AMD EPYC).", "Together these used 45 vCPU-minutes."]}}